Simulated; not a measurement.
{"material": "F-43m SiGe(110) on Cmce BaB₂Se₆(001)", "family": "junctions of semiconductors and insulators", "design": {"substrate": "BaB2Se6", "film": "SiGe", "fit": 1}, "method": "One abrupt interface between two stoichiometric slabs in vacuum, at 0 K, with the film strained to the substrate. Indices are on the axes of each space group's standard setting. Each crystal was relaxed beforehand in r²SCAN+rVV10 in VASP. The learned potential PET-MAD ranked its faces and endings, and with D3 chose the arrangement, and but for magnetic metals and some other magnets set the film's thinning and inner displacements and each slab's far face, which DFT holds as they are. r²SCAN+rVV10 in our DFT code (PAW, 480 eV, dipole correction) relaxed up to 6 Å on each side of the interface, and the same atoms of each slab alone, for up to three pairs of endings. The values are those of the pair with the highest work of separation less the cost of its two cuts, which is the potential's less what the bare slabs gain in DFT. Band edges are those of the unstrained bulk crystals in HSE06, plus any spin–orbit shift from r²SCAN in VASP, lined up by the atoms' potentials in each slab's middle, and followed to the interface along any field there.", "check_against_measurements": {"summary": "The valence offsets were compared with published measurements on 103 pairs, whatever face was measured, and the conduction offsets on 40, many of them derived from measured gaps. They were 0.91 and 0.93 eV off (root mean square). Half of the valence offsets were within 0.38 eV, but 19 missed by over 1 eV, and the worst by 3.9 eV. Sorted afterwards, those with a face that is said to be made neutral by a partly filled plane, or with a warning of a field, did no better than predicting no change, and those with a gap of over 6 eV were about 1.2 eV off. The work and the dipole are unchecked. About a fifth of the library was added after this comparison: most of its magnets, ordered alloys and semimetals, every crystal of over 24 atoms, and those with Pr, Nd or a noble gas.", "properties": {"valence offset": {"bar": "missed, with a mean error in a change of 0.92 eV, against a bar of 0.35 and 1.76 for predicting no change", "least_change_taken_as_resolved": "0.95 eV"}, "conduction offset": {"bar": "missed, with a mean error in a change of 0.70 eV, against a bar of 0.35 and 1.42 for predicting no change", "least_change_taken_as_resolved": "0.95 eV"}}}, "known_limit": "Our DFT code often warns that a k-mesh, which is shifted off Γ, lacks the crystal's symmetry. For 107 bulk crystals with that warning, the HSE06 gaps were within 0.1 eV of VASP's. Its effect on the slabs is untested.", "warnings": ["Nothing tests how far the two crystals would react in time, or whether this interface could be grown. Other faces, endings or oxygen contents can give very different values."], "caution": "Some of these results are doubtful; see the notes after them.", "substrate": {"formula": "BaB2Se6", "space_group": "Cmce", "lattice_lengths_A": [11.283, 7.697, 10.299], "face": "(001)", "cells_in_the_ending": 1, "outer_planes_before_relaxing": "Se, Se₂ at 0.5 Å, BaB₂ at 1.4 Å, Se₂ at 2.4 Å", "on_the_relaxed_bare_face": "each element's outermost atom lies at a depth of 0.0 Å for Se, 1.4 Å for B and 1.7 Å for Ba", "hse06_gap_eV": 2.59, "r2scan_rvv10_gap_without_spin_orbit_coupling_eV": 1.95, "spin_orbit_coupling_included": true, "bare_ionisation_energy_eV": 6.03, "bare_electron_affinity_eV": 3.44}, "film": {"formula": "SiGe", "space_group": "F-43m", "lattice_lengths_A": [5.53, 5.53, 5.53], "face": "(110)", "cells_in_the_ending": 1, "outer_planes_before_relaxing": "SiGe, SiGe at 2.0 Å", "on_the_relaxed_bare_face": "each element's outermost atom lies at a depth of 0.0 Å for Ge and 0.8 Å for Si", "note": "The lattice lengths are the unstrained crystal's, and the bare levels the strained film's.", "hse06_gap_eV": 1.01, "r2scan_rvv10_gap_without_spin_orbit_coupling_eV": 0.72, "spin_orbit_coupling_included": true, "bare_ionisation_energy_eV": 5.18, "bare_electron_affinity_eV": 4.17}, "fit": "2 cells of SiGe(110) on 1 of BaB₂Se₆(001), with [1-12] along [1-10], in 43.4 Å² and 88 atoms; the film is strained by +2.0% and −1.6% in the plane and −0.3% along its normal", "values": {"valence_offset_eV": 1.46, "conduction_offset_eV": -0.12, "work_of_separation_J_per_m2": 1.01, "shortest_distance_across_A": 2.3, "interface_dipole_eV": 0.6, "alignment": "between types I and II, as the two conduction edges are nearly level"}, "standard_errors": {}, "definitions": {"valence_offset_eV": "The film's valence edge less the substrate's.", "conduction_offset_eV": "The film's conduction edge less the substrate's.", "work_of_separation_J_per_m2": "The energy to part the interface into two relaxed slabs, with the film still strained.", "shortest_distance_across_A": "The shortest distance between an atom of the substrate and one of the film.", "interface_dipole_eV": "How far joining raises the film's levels against the substrate's, from where a common vacuum level puts them."}, "search": ["the learned potential PET-MAD, with D3's dispersion, relaxed 32 placings, and has a work of separation of 0.93 J/m² for this one", "BaB₂Se₆ ends, before relaxing and in one cell of its face, in Se, Se₂ at 0.5 Å, BaB₂ at 1.4 Å, Se₂ at 2.4 Å", "SiGe ends, before relaxing and in one cell of its face, in SiGe, SiGe at 2.0 Å", "the far face of SiGe, away from the interface, is capped with hydrogen, which the count of atoms includes"], "other_endings": [], "bonding": "shortest distance across 2.30 Å (Si–Se, the film's atom first); contacts within 1.17 times their covalent radii and 0.7 Å of both atoms' shortest: Si–Se 4.6 per nm² at 2.30–2.45 Å, Ge–Se 2.3 per nm² at 2.48 Å", "structure": {"cell_A": [[6.829, 0.0, 0.0], [2.492, 6.359, 0.0], [0.0, 0.0, 56.0]], "symbols": "Se Se Se Ba B B Se Se Se Se Se Se Ba B B Se Se Se Se Se Se Ba B B Se Se Se Se Se Se Ba B B Se Se Se Ge Si Ge Si Ge Si Ge Si Ge Si Ge Si Ge Si Ge Si Ge Si Ge Si Ge Si Ge Si H H Ge Si Ge Si Ge Si Ge Si Ge Si Ge Si Ge Si Ge Si Ge Si Ge Si Ge Si Ge Si H H", "substrate_atoms": 36, "positions_from_the_learned_potential_A": [[4.14, 3.94, 6.58], [3.72, 0.76, 6.94], [7.25, 3.17, 6.93], [6.81, 0.02, 8.31], [5.67, 3.95, 7.94], [3.57, 2.52, 7.94], [5.94, 5.74, 8.87], [1.8, 2.91, 8.86], [4.98, 2.71, 9.47], [2.93, 5.71, 11.7], [1.15, 2.51, 12.17], [6.57, 6.2, 12.17], [4.66, 3.18, 13.14], [8.26, 5.64, 13.14], [1.06, 0.72, 13.14], [8.17, 3.85, 14.11], [2.75, 0.15, 14.11], [6.39, 0.64, 14.58], [4.22, 3.82, 16.85], [3.51, 0.67, 17.31], [7.41, 3.33, 17.31], [0.0, 0.0, 18.29], [5.72, 3.9, 18.29], [3.6, 2.46, 18.29], [5.81, 5.69, 19.26], [1.91, 3.02, 19.26], [5.1, 2.54, 19.73], [5.29, 5.57, 22.62], [3.85, 2.32, 23.19], [8.83, 6.07, 21.95], [7.14, 2.93, 22.4], [3.38, 5.69, 23.33], [3.3, 0.55, 24.09], [2.68, 3.96, 24.48], [7.13, 6.01, 25.28], [1.33, 0.82, 24.78], [2.16, 3.17, 48.16], [6.76, 3.98, 48.17], [0.93, 0.0, 46.25], [3.34, 3.97, 46.25], [2.17, 3.18, 44.31], [2.08, 0.79, 44.31], [0.92, 0.01, 42.36], [3.33, 3.98, 42.36], [2.17, 3.19, 40.41], [2.08, 0.8, 40.41], [5.58, 3.19, 38.46], [3.33, 3.98, 38.46], [2.17, 3.19, 36.51], [2.08, 0.8, 36.51], [0.92, 0.01, 34.56], [3.33, 3.98, 34.56], [2.17, 3.19, 32.61], [2.08, 0.8, 32.61], [0.92, 0.01, 30.67], [3.33, 3.98, 30.62], [2.16, 3.23, 28.63], [2.13, 0.85, 28.77], [3.28, 6.33, 27.02], [3.57, 3.98, 26.76], [2.87, 3.66, 49.42], [6.06, 3.5, 49.4], [6.82, 6.35, 48.16], [2.1, 0.8, 48.17], [5.59, 3.18, 46.25], [5.51, 0.79, 46.25], [4.34, 0.0, 44.31], [6.74, 3.97, 44.31], [5.58, 3.19, 42.36], [5.49, 0.8, 42.36], [4.34, 0.01, 40.41], [6.74, 3.98, 40.41], [0.92, 0.01, 38.46], [5.49, 0.8, 38.46], [4.34, 0.01, 36.51], [6.74, 3.98, 36.51], [5.58, 3.19, 34.56], [5.49, 0.8, 34.56], [4.34, 0.01, 32.61], [6.74, 3.98, 32.61], [5.6, 3.19, 30.63], [5.5, 0.8, 30.7], [6.81, 6.31, 28.83], [6.69, 3.93, 28.6], [5.83, 3.25, 26.41], [5.42, 0.94, 26.98], [5.04, 0.48, 49.42], [1.4, 0.32, 49.4]], "relaxed_positions_A": [[4.14, 3.94, 6.58], [3.72, 0.76, 6.94], [7.25, 3.17, 6.93], [6.81, 0.02, 8.31], [5.67, 3.95, 7.94], [3.57, 2.52, 7.94], [5.94, 5.74, 8.87], [1.8, 2.91, 8.86], [4.98, 2.71, 9.47], [2.93, 5.71, 11.7], [1.15, 2.51, 12.17], [6.57, 6.2, 12.17], [4.66, 3.18, 13.14], [8.26, 5.64, 13.14], [1.06, 0.72, 13.14], [8.17, 3.85, 14.11], [2.75, 0.15, 14.11], [6.39, 0.64, 14.58], [4.22, 3.82, 16.85], [3.51, 0.67, 17.31], [7.41, 3.33, 17.31], [0.0, 0.0, 18.29], [5.72, 3.9, 18.29], [3.6, 2.46, 18.29], [5.81, 5.69, 19.26], [1.91, 3.02, 19.26], [5.1, 2.54, 19.73], [5.24, 5.57, 22.6], [3.81, 2.32, 23.15], [8.78, 6.02, 21.94], [7.08, 2.93, 22.5], [3.34, 5.66, 23.32], [3.27, 0.55, 24.06], [2.66, 3.96, 24.51], [7.09, 6.02, 25.26], [1.31, 0.82, 24.75], [2.18, 3.17, 48.13], [6.78, 3.99, 48.14], [0.95, 0.01, 46.22], [3.36, 3.98, 46.22], [2.19, 3.19, 44.28], [2.1, 0.8, 44.28], [0.94, 0.01, 42.33], [3.35, 3.98, 42.33], [2.19, 3.19, 40.38], [2.1, 0.8, 40.38], [5.6, 3.19, 38.43], [3.35, 3.98, 38.43], [2.19, 3.19, 36.48], [2.1, 0.8, 36.48], [0.94, 0.01, 34.53], [3.35, 3.98, 34.53], [2.19, 3.19, 32.58], [2.1, 0.8, 32.58], [0.93, 0.02, 30.65], [3.36, 3.98, 30.6], [2.18, 3.23, 28.61], [2.15, 0.85, 28.76], [3.28, 6.34, 27.02], [3.61, 3.98, 26.76], [2.89, 3.66, 49.4], [6.08, 3.51, 49.37], [6.84, 6.35, 48.13], [2.12, 0.81, 48.14], [5.61, 3.19, 46.22], [5.53, 0.8, 46.22], [4.36, 0.01, 44.28], [6.77, 3.98, 44.28], [5.6, 3.19, 42.33], [5.52, 0.8, 42.33], [4.36, 0.01, 40.38], [6.76, 3.98, 40.38], [0.94, 0.01, 38.43], [5.52, 0.8, 38.43], [4.36, 0.01, 36.48], [6.76, 3.98, 36.48], [5.6, 3.19, 34.53], [5.52, 0.8, 34.53], [4.36, 0.01, 32.58], [6.76, 3.98, 32.58], [5.63, 3.2, 30.59], [5.51, 0.81, 30.68], [6.83, 6.32, 28.8], [6.71, 3.94, 28.56], [5.86, 3.26, 26.36], [5.42, 0.96, 26.97], [5.06, 0.48, 49.4], [1.42, 0.33, 49.37]], "largest_force_eV_per_A": 0.013}, "notes_on_the_results": {"warnings": ["Alone, the slab of SiGe has states deep in its gap, as a face that isn't fully reconstructed does. Its bare levels, the dipole and the work may therefore be far from a real surface's, and so may the line-up where the crystals hardly bond.", "The joined cell has rearranged, moving an atom of Se in BaB₂Se₆ by 2.7 Å, and another search could end elsewhere."]}, "run_times": ["structure search with the learned potential PET-MAD and D3 (88 atoms): 273 s on 16 vCPUs (AMD EPYC).", "r²SCAN+rVV10 potentials and edges of a bulk crystal in our DFT code, 2 runs (2 to 18 atoms): 3 to 7 s each on 16 vCPUs (AMD EPYC).", "HSE06 band edges of a bulk crystal in our DFT code, 2 runs (2 to 18 atoms): 4 to 23 s each on 16 vCPUs (AMD EPYC, Intel Xeon).", "r²SCAN+rVV10 relaxation of a slab in our DFT code, 3 runs (36 to 88 atoms): 79 to 557 s each on 16 vCPUs (AMD EPYC, Intel Xeon).", "r²SCAN+rVV10 single point of a slab in our DFT code, 3 runs (36 to 88 atoms): 27 to 217 s each on 16 vCPUs (AMD EPYC, Intel Xeon)."]}